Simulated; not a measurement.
{"reaction": "RhF6 + AlH(CH3)2 → RhHF5 + Al(CH3)2F", "what": "Exchange of ligands in the gas: F on Rh changes places with H on the Al of AlH(CH3)2.", "about": "One reaction of two uncharged molecules in the gas. The first is a precursor for atomic layer or chemical vapour deposition, a fragment of one or the product of its earlier exchanges, and the other a co-reactant, etchant, by-product or radical that it may meet. Such reactions run where doses overlap, and are only analogues of those on a surface. The reaction was listed by rule, so the same pair may react faster in another way, and its molecules may never have been made. Each is taken as a monomer, though some, such as BH3 and many of Al's, dimerise. Formulas show which atoms are joined, and no multiple bonds.", "method": {"program": "PySCF 2.15.1, in Gaussian basis sets with density fitting. Elements beyond Kr have scalar-relativistic core potentials, and lighter ones no relativity.", "search": "The learned potential OrbMol-v2 searched each molecule's shapes, conformers and spins. It sought the path from random guesses with the bonds half made, and by drawing the free molecules together, and followed each saddle down on both sides. Isomers of one complex are taken to interconvert freely.", "structures": "The lowest few forms of each molecule and the lowest path's saddles were relaxed in ωB97X-D3(BJ), in def2-TZVP with def2-SVP on C and H. So were that path's intermediates, and the reactants' complex and the deepest one where the potential binds them by over 34 kJ/mol, in one whole spin. That functional also gave the harmonic vibrations (by finite differences), the dipoles, the Mayer bond orders and the Hirshfeld charges, whose free atoms are spherical, spin-restricted Hartree–Fock ones.", "energies": "Single points on those structures in def2-TZVPD, with no counterpoise correction. ωB97M-V is the main method, and each molecule has the spin that is lowest in it. Open shells are unrestricted, and so is a singlet saddle, pair's complex or molecule with a partly filled d shell, where ωB97X-D3(BJ) finds that lower. Those states were tested for stability only in that functional, from which the others start. The d⁰ molecules of Cr, Ru and Os were tested too, unless a doubt says otherwise, but are taken as open shells only where all four functionals prefer that by 8 kJ/mol or more, since exact exchange favours it. Other singlet molecules are restricted and untested. r²SCAN has no exact exchange, and usually puts barriers too low. Spin–orbit coupling is left out, but for the levels of free O, OH and halogen atoms, which are from separate first-order PBE0 runs in our DFT code.", "CCSD(T)": "On restricted Hartree–Fock orbitals with a frozen core, in def2-TZVPP, plus MP2's change on going to def2-QZVPP. It isn't extrapolated to a complete basis. Transition metals' outer s and p shells, and the d shells of Ga to Br and In to I, are correlated in these valence bases with no counterpoise correction, which overbinds their saddles and complexes (by up to 26 kJ/mol, or 39%, in a few tests in MP2).", "thermal_terms": "Ideal gases at 1 bar, of rigid rotors with unscaled harmonic vibrations, each in one conformer. The entropy of modes under about 100 cm⁻¹ is damped by Grimme's formula. All the methods share these terms."}, "known_errors": ["Against measurements on small molecules, ωB97M-V missed three of our five marks. Its reaction enthalpies are off by 7 kJ/mol on average (8%) in 27 cases with no transition metal, which passed, and by 20 (24%) in 14 with one, which missed. Its 16 rates of abstraction are off threefold on average, which passed. Its 12 other rates are off twentyfold, and their changes between like cases by 106%, which missed. The worst are its only two of transition metals: Ti(NMe2)4 with NH3 is ten million times too slow, for no known reason, and Fe(CO)4 with H2, which changes spin, 20,000 times too fast. Its 20 activation energies are off by 7 kJ/mol (42%), which missed. In that order CCSD(T), which lacks that Ti case, is off by 6%, 16%, elevenfold, eightfold and 21%. Four more cases have no calculated rate. Nearly all the rates are of silanes and germanes, and none is of Mo, W, Ru, Rh or Ir, nor of an exchange between centres, a silylation, an addition to an oxo or a transfer of O.", "In 47 random cases with a rate, most of them small, a separate search from other random starts gave one over ten times higher in 1 (2%), by 300,000 times, and over ten times lower in 2.", "DFT refines only the potential's lowest saddle for a stage, unless that fails. "], "molecules": {"RhF6": {"spin": "quartet", "reacting_bonds": ["Rh–F 1.81 Å, order 0.90"], "charges_e": ["Rh +1.05"], "dipole_D": 0.0, "symmetry_number": 24}, "AlH(CH3)2": {"spin": "singlet", "reacting_bonds": ["Al–H 1.59 Å, order 0.94"], "charges_e": ["Al +0.55"], "dipole_D": 0.75, "symmetry_number": 2}, "RhHF5": {"spin": "quartet", "other_spins_over_it_kJ_mol": {"doublet, as one determinant that mixes spins (⟨S²⟩ is 1.76 in ωB97M-V), so the pure spin's gap can be far from this": {"ωB97M-V": 28.7, "PW6B95-D3(BJ)": 49.9, "PBE0-D3(BJ)": 57.0, "r²SCAN-D4": 146.2}}, "reacting_bonds": ["Rh–H 1.55 Å, order 0.82"], "charges_e": ["Rh +0.92"], "dipole_D": 2.24, "symmetry_number": 1}, "Al(CH3)2F": {"spin": "singlet", "reacting_bonds": ["Al–F 1.67 Å, order 1.06"], "charges_e": ["Al +0.65"], "dipole_D": 1.97, "symmetry_number": 2}}, "reaction_enthalpy_at_298_K_kJ_mol": {"ωB97M-V": -269.1, "PW6B95-D3(BJ)": -256.3, "PBE0-D3(BJ)": -247.5, "r²SCAN-D4": -216.7, "CCSD(T)": -243.7, "range": "52.4 kJ/mol, 21% of their mean size", "signs": "agree"}, "of_which_zero_point_kJ_mol": 1.6, "reaction_entropy_at_298_K_J_mol_K": 44.8, "ωB97M-V_reaction_free_energy_at_1_bar_kJ_mol": {"100 °C": -285.6, "200 °C": -289.6, "300 °C": -293.5, "400 °C": -297.4}, "paths": [{"whole_spin": "quartet", "tries": 240, "path": "None was found, which doesn't show that the reaction is slow.", "lowest_complexes_found": [{"what": "the reactants' complex", "enthalpy_over_the_free_reactants_at_298_K_kJ_mol": {"ωB97M-V": -385.3, "PW6B95-D3(BJ)": -368.4, "PBE0-D3(BJ)": -343.8, "r²SCAN-D4": -305.9, "range": "79.4 kJ/mol, 23% of their mean size", "signs": "agree"}, "entropy_at_298_K_J_mol_K": -137.4, "parting": ["Rh–F 1.99 Å, order 0.43", "Al–H 1.58 Å, order 0.95"], "forming": ["Rh–H 3.87 Å, order 0.00", "Al–F 1.87 Å, order 0.50"], "other_bonds_between_the_two": ["F–Al 1.91 Å, order 0.45"], "charge_on_the_first_reactants_atoms_e": -0.2, "spin_on_them": 2.01}]}], "doubts": ["Some of these results are doubtful; see the notes after them."], "notes_on_the_results": {"doubts": ["CCSD(T) is unsure for RhHF5, whose T1 diagnostic is 0.085.", "In ωB97X-D3(BJ) RhHF5 has a doublet form at least 350 kJ/mol lower, in which a new F–H bond has formed and a ligand has left the Rh, so it may not last."]}, "run_times": ["search over shapes, conformers and spins, with the learned potential OrbMol-v2, 4 runs (7 to 10 atoms): 15 to 31 s each on 4 vCPUs (AMD EPYC, Intel Xeon).", "ωB97X-D3(BJ) relaxations and vibrations, and single points in four functionals, in PySCF, 2 runs (7 atoms): 6,149 to 8,030 s each on 16 vCPUs (AMD EPYC).", "ωB97X-D3(BJ) relaxations and vibrations, and single points in four functionals, in PySCF, 2 runs (10 atoms): 106 to 127 s each on 4 vCPUs (AMD EPYC).", "search for a reaction's path, with the learned potential OrbMol-v2, 2 runs (17 atoms): 642 to 939 s each on 16 vCPUs (AMD EPYC).", "ωB97X-D3(BJ) relaxation of a complex, in PySCF (17 atoms): 1,755 s on 16 vCPUs (Intel Xeon).", "ωB97X-D3(BJ) relaxation of a complex, its vibrations, and single points in four functionals, in PySCF (17 atoms): 5,788 s on 16 vCPUs (AMD EPYC).", "CCSD(T) in a triple-zeta basis, and MP2 in that and a quadruple-zeta one, in PySCF, 2 runs (7 atoms): 4,445 to 5,362 s each on 16 vCPUs (AMD EPYC).", "CCSD(T) in a triple-zeta basis, and MP2 in that and a quadruple-zeta one, in PySCF (10 atoms): 158 s on 4 vCPUs (AMD EPYC).", "CCSD(T) in a triple-zeta basis, and MP2 in that and a quadruple-zeta one, in PySCF (10 atoms): 176 s on 8 vCPUs (AMD EPYC)."]}